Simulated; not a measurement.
{"property": "how strain changes a point defect's energies", "host": "germanium", "formula": "Ge", "defect": "As on a site of Ge paired with As on a site of Ge", "symbol": "As_Ge–As_Ge", "method": "Plane-wave PAW DFT, in a supercell of 256 sites with one k-point away from Γ, Gaussian smearing of 0.01 eV and no symmetry, at 0 K and without vibrations, dispersion or spin–orbit coupling. Each charge starts from its own lowest site, structure and spin, which a search of many sites, rebonded shapes and random moves had found in r²SCAN and HSE06, without strain and with an older build. Other low shapes or spins were tried again here, and any that came lower was taken. HSE06 relaxed the atoms to 0.005 eV/Å without strain, and to 0.01 at each strain of the series. DD-r²SCAN and r²SCAN each moved the atoms again, without strain. Each method has its own lattice and elastic constants, and its cutoff's middle is 390 eV in HSE06, 450 eV in DD-r²SCAN and 450 eV in r²SCAN. DD-r²SCAN is a dielectric-dependent global hybrid on r²SCAN, whose 5.8% of exact exchange is the inverse of r²SCAN's optical permittivity. Each relaxed cell was searched for lower electronic states, with an open shell's net spin held. A strained one starts from the unstrained structure and magnetic order, so another form may come lower under strain. Dipoles come from the stress less the perfect supercell's, averaged over the defect's own symmetry. Charged formation energies have Kumagai and Oba's correction, with r²SCAN's static permittivity and its slope in the strain. Their dipoles take the band edge's own slope, in place of the program's estimated offset.", "known_error": "Against measurements, and as a share of their mean size, HSE06 missed the volumes of 12 dopants in Si, Ge, GaAs and diamond by 20% on average, the pressure shifts of 16 levels in Si, Ge, GaAs and InP by 19%, and the traceless dipoles of 6 defects in Si and diamond by 26%, with every clear sign right. Most of those levels' shifts are largely the band's own. No other host was checked, and so no oxide or nitride.", "definitions": "Strain and stress are positive in tension. The conventional cell's a lies along x and its b in the plane of x and y, and tensors are listed as xx, yy, zz, yz, xz and xy. The elastic dipole is minus the formation energy's slope in the strain, with the atoms' chemical potentials fixed. The relaxation volume is that energy's slope in the pressure, where 1 Å³ is 6.24 meV/GPa. It's the crystal's change of volume at a fixed number of sites. An atom's listed neighbours are only its nearest, and may leave out bonds that are over about a tenth longer. A charged defect's values depend on where its electrons go, and have the Fermi level tied to the valence band's top unless they name the conduction band. Where a strain splits either edge, dipoles and slopes take its mean, while the series takes the highest valence state and the lowest conduction one. Germanium's gap and conduction edge are taken at L, as in the real crystal, though a method can put Γ lower. Under biaxial strain the crystal is a film on the named plane with a free face, and under uniaxial stress a bar along the named direction with free sides, both by linear elasticity. Slopes are for the printed orientation under each equivalent plane or direction. The series takes at each sign the one that lowers the energy most, as if the defect could turn. Each charge is oriented and turned by itself, so the difference of two charges' printed slopes needn't be a level's.", "notes": ["In this host relaxation volumes, and the slopes that follow from them, depend on the supercell's size. In r²SCAN a larger supercell changed 9 of 13 tested states' relaxation volumes in this host by 12 to 36%.", "At the charge +2: In the search this pair lay above its separated parts at every Fermi level, so it isn't bound, and would last only while they can't move.", "At the charge +1: In the search this pair lay above its separated parts at every Fermi level, so it isn't bound, and would last only while they can't move."], "host_crystal": {"space_group": "Fd-3m", "a_b_c_Å": {"HSE06": [5.686, 5.686, 5.686], "DD-r²SCAN": [5.667, 5.667, 5.667], "r²SCAN": [5.676, 5.676, 5.676]}, "volume_per_atom_Å3": {"HSE06": 22.98, "DD-r²SCAN": 22.75, "r²SCAN": 22.86}, "bulk_modulus_GPa": {"HSE06": 72, "DD-r²SCAN": 74, "r²SCAN": 72}, "elastic_constants_in_HSE06_GPa": {"C11": 128, "C12": 44, "C44": 68}, "band_gap_eV": {"HSE06": 0.74, "DD-r²SCAN": 0.67, "r²SCAN": 0.43}, "gap_under_pressure_meV_per_GPa": {"HSE06": 50.6, "DD-r²SCAN": 48.3, "r²SCAN": 46.5}, "dipole_to_add_per_unit_charge_for_the_conduction_band_in_HSE06_eV": [3.7, 3.7, 3.7, 0.0, 0.0, 0.0]}, "states": [{"charge": 2, "net_spin_μB": 0, "structure_in_HSE06": {"point_group_within_0.04_Å": "-3m", "in_words": "One As has 1 As at 2.51 Å and 3 Ge at 2.52 Å, and lies on a site of Ge, which in the perfect crystal has 4 neighbours at a mean 2.46 Å. A second has the same distances.", "nearest_atoms_Å": ["As -0.72 0.72 -0.72", "As 0.72 -0.72 0.72", "Ge -2.17 2.17 0.76", "Ge 2.17 -2.17 -0.76", "Ge -2.17 -0.76 -2.17", "Ge -0.76 -2.17 2.17", "Ge 2.17 0.76 2.17", "Ge 0.76 2.17 -2.17"]}, "Bader_charges_and_volumes_in_HSE06": "As -0.34 e and 26.4 Å³; As -0.35 e and 26.4 Å³", "elastic_dipole_eV": {"HSE06": [2.8, 2.8, 2.8, 0.0, 0.0, 0.0], "DD-r²SCAN": [3.2, 3.2, 3.2, 0.0, 0.0, 0.0], "r²SCAN": [3.3, 3.3, 3.3, 0.0, 0.0, 0.0]}, "relaxation_volume_Å3": {"HSE06": 6.1, "DD-r²SCAN": 6.9, "r²SCAN": 7.4}, "relaxation_volume_with_the_Fermi_level_at_the_conduction_band_Å3": {"HSE06": 22.4, "DD-r²SCAN": 22.4, "r²SCAN": 22.3}, "slopes_of_the_formation_energy": {"meV_per_%_of_biaxial_strain": {"(0 0 1), (0 1 0), (1 0 0)": {"HSE06": -36, "DD-r²SCAN": -41, "r²SCAN": -43}}, "meV_per_%_of_strain_under_uniaxial_stress": {"[1 1 0], [1 -1 0], [1 0 -1], [0 1 1], [1 0 1], [0 1 -1]": {"HSE06": -18, "DD-r²SCAN": -20, "r²SCAN": -21}}}}, {"charge": 1, "net_spin_μB": 1, "structure_in_HSE06": {"point_group_within_0.04_Å": "-3m", "in_words": "One As has 3 Ge at 2.48 Å and 1 As at 2.70 Å, and lies on a site of Ge, which in the perfect crystal has 4 neighbours at a mean 2.46 Å. A second has the same distances. The largest moments, in μB, are 0.20 on As and 0.20 on As.", "nearest_atoms_Å": ["As -0.78 0.78 -0.78", "As 0.78 -0.78 0.78", "Ge -2.19 2.19 0.70", "Ge 2.19 -2.19 -0.70", "Ge -2.19 -0.70 -2.19", "Ge -0.70 -2.19 2.19", "Ge 2.19 0.70 2.19", "Ge 0.70 2.19 -2.19"]}, "Bader_charges_and_volumes_in_HSE06": "As -0.37 e and 26.8 Å³; As -0.37 e and 26.8 Å³", "elastic_dipole_eV": {"HSE06": [3.4, 3.4, 3.4, -2.9, 2.9, -2.9], "DD-r²SCAN": [3.7, 3.7, 3.7, -3.0, 3.0, -3.0], "r²SCAN": [3.9, 3.9, 3.9, -2.8, 2.8, -2.8]}, "relaxation_volume_Å3": {"HSE06": 7.5, "DD-r²SCAN": 8.1, "r²SCAN": 8.8}, "relaxation_volume_with_the_Fermi_level_at_the_conduction_band_Å3": {"HSE06": 15.6, "DD-r²SCAN": 15.9, "r²SCAN": 16.3}, "slopes_of_the_formation_energy": {"meV_per_%_of_biaxial_strain": {"(0 0 1), (0 1 0), (1 0 0)": {"HSE06": -44, "DD-r²SCAN": -49, "r²SCAN": -51}}, "meV_per_%_of_strain_under_uniaxial_stress": {"[1 1 0], [1 0 -1], [0 1 1]": {"HSE06": 8, "DD-r²SCAN": 6, "r²SCAN": 3}, "[1 -1 0], [1 0 1], [0 1 -1]": {"HSE06": -51, "DD-r²SCAN": -54, "r²SCAN": -54}}}}, {"charge": 0, "net_spin_μB": 0, "structure_in_HSE06": {"point_group_within_0.04_Å": "3m", "in_words": "One As lies between the sites, with 3 Ge at 2.43 Å. One As has 3 Ge at 2.48 Å, and lies 0.15 Å from a site of Ge, which in the perfect crystal has 4 neighbours at a mean 2.46 Å. A site of Ge, which in the perfect crystal has 4 neighbours at a mean 2.46 Å, is empty, with 1 As at 2.31 Å and 3 Ge at 2.56 Å from its middle.", "nearest_atoms_Å": ["As -0.91 -0.91 0.91", "As 1.12 1.12 -1.12", "Ge -1.69 -1.70 -1.26", "Ge 1.26 -1.69 1.69", "Ge -1.69 1.26 1.70", "Ge 2.63 -0.13 -2.63", "Ge -0.13 2.63 -2.63", "Ge 2.63 2.63 0.13"]}, "Bader_charges_and_volumes_in_HSE06": "As -0.46 e and 25.4 Å³; As -0.37 e and 29.2 Å³", "elastic_dipole_eV": {"HSE06": [2.4, 2.4, 2.4, -2.4, -2.4, 2.4], "DD-r²SCAN": [2.8, 2.8, 2.8, -2.4, -2.4, 2.4], "r²SCAN": [2.9, 2.9, 2.9, -2.2, -2.2, 2.2]}, "relaxation_volume_Å3": {"HSE06": 5.3, "DD-r²SCAN": 6.2, "r²SCAN": 6.4}, "slopes_of_the_formation_energy": {"meV_per_%_of_biaxial_strain": {"(0 0 1), (0 1 0), (1 0 0)": {"HSE06": -31, "DD-r²SCAN": -37, "r²SCAN": -37}}, "meV_per_%_of_strain_under_uniaxial_stress": {"[1 1 0], [1 0 -1], [0 1 -1]": {"HSE06": -39, "DD-r²SCAN": -42, "r²SCAN": -41}, "[1 -1 0], [0 1 1], [1 0 1]": {"HSE06": 9, "DD-r²SCAN": 6, "r²SCAN": 5}}}}], "levels": [{"transition": "(+2/+1)", "above_the_valence_band_eV": {"HSE06": 0.25, "DD-r²SCAN": 0.13, "r²SCAN": 0.01}, "growth_of_its_distance_from_the_valence_band_meV_per_GPa": {"HSE06": 8, "DD-r²SCAN": 8, "r²SCAN": 9}, "growth_of_its_distance_from_the_conduction_band_meV_per_GPa": {"HSE06": 42, "DD-r²SCAN": 41, "r²SCAN": 37}}, {"transition": "(+1/0)", "above_the_valence_band_eV": {"HSE06": 0.45, "DD-r²SCAN": 0.42, "r²SCAN": 0.32}, "growth_of_its_distance_from_the_valence_band_meV_per_GPa": {"HSE06": -13, "DD-r²SCAN": -12, "r²SCAN": -15}, "growth_of_its_distance_from_the_conduction_band_meV_per_GPa": {"HSE06": 64, "DD-r²SCAN": 60, "r²SCAN": 61}}], "agreement_of_the_methods": "Each of the defect's volumes and slopes has 3 methods. Of the 17 that aren't close to zero, they agree on every sign, and their range is a median 15% of the largest size. They agree on the order of the charges' volumes.", "series_in_HSE06": {"hydrostatic_pressure": {"volume_change_%": [-1.5, 0.0, 1.5], "pressure_GPa": [1.13, 0.0, -1.04], "band_gap_eV": [0.796, 0.74, 0.686], "charge_+2": {"change_in_formation_energy_meV": [40, 0, -39], "the_same_at_the_conduction_band_meV": [151, 0, -148], "mean_distance_from_As_to_its_1_nearest_As_Å": [2.493, 2.506, 2.518]}, "charge_+1": {"change_in_formation_energy_meV": [50, 0, -49], "the_same_at_the_conduction_band_meV": [105, 0, -104], "mean_distance_from_As_to_its_3_nearest_Ge_Å": [2.47, 2.482, 2.495]}, "charge_0": {"change_in_formation_energy_meV": [35, 0, -37], "mean_distance_from_As_to_its_3_nearest_Ge_Å": [2.446, 2.454, 2.464]}, "(+2/+1)_above_the_valence_band_eV": [0.257, 0.248, 0.237], "(+1/0)_above_the_valence_band_eV": [0.433, 0.448, 0.461]}, "biaxial_strain_on_(0 0 1)_unless_another_is_named": {"strain_%": [-2.0, -1.0, 0.0, 1.0, 2.0], "stress_GPa": [-3.05, -1.47, 0.0, 1.36, 2.62], "volume_change_per_unit_strain": 1.3, "band_gap_eV": [0.715, 0.735, 0.74, 0.598, 0.45], "rise_of_the_valence_top_beyond_its_mean_slope_meV": [101, 48, 0, 91, 179], "what_spin–orbit_coupling_would_add_to_that_rise_meV": [1, 0, 0, -35, -54], "charge_+2": {"change_in_formation_energy_meV": [264, 129, 0, 145, 281], "the_same_at_the_conduction_band_meV": [214, 118, 0, -140, -300], "mean_distance_from_As_to_its_1_nearest_As_Å": [2.486, 2.496, 2.506, 2.515, 2.524]}, "charge_+1": {"change_in_formation_energy_meV": [163, 85, 0, 42, 72], "the_same_at_the_conduction_band_meV": [137, 80, 0, -100, -219], "mean_distance_from_As_to_its_3_nearest_Ge_Å": [2.46, 2.471, 2.482, 2.494, 2.506]}, "charge_0": {"change_in_formation_energy_meV": [39, 25, 0, -37, -84], "mean_distance_from_As_to_its_3_nearest_Ge_Å": [2.438, 2.446, 2.454, 2.463, 2.471]}, "(+2/+1)_above_the_valence_band_eV": [0.146, 0.204, 0.248, 0.145, 0.039], "(+1/0)_above_the_valence_band_eV": [0.324, 0.388, 0.448, 0.369, 0.293]}, "uniaxial_stress_along_[1 1 0]_unless_another_is_named": {"strain_%": [-1.0, 0.0, 1.0], "stress_GPa": [-1.42, 0.0, 1.35], "volume_change_per_unit_strain": 0.64, "band_gap_eV": [0.639, 0.74, 0.616], "rise_of_the_valence_top_beyond_its_mean_slope_meV": [68, 0, 44], "what_spin–orbit_coupling_would_add_to_that_rise_meV": [-27, 0, -12], "charge_+2": {"change_in_formation_energy_meV": [152, 0, 69], "the_same_at_the_conduction_band_meV": [-51, 0, -180], "mean_distance_from_As_to_its_1_nearest_As_Å": [2.506, 2.506, 2.505]}, "charge_+1": {"direction": ["[1 1 0]", null, "[1 -1 0]"], "change_in_formation_energy_meV": [57, 0, -13], "the_same_at_the_conduction_band_meV": [-44, 0, -138], "mean_distance_from_As_to_its_3_nearest_Ge_Å": [2.474, 2.482, 2.485]}, "charge_0": {"direction": ["[1 -1 0]", null, "[1 1 0]"], "change_in_formation_energy_meV": [-12, 0, -43], "mean_distance_from_As_to_its_3_nearest_Ge_Å": [2.448, 2.454, 2.456]}, "(+2/+1)_above_the_valence_band_eV": [0.153, 0.248, 0.165], "(+1/0)_above_the_valence_band_eV": [0.379, 0.448, 0.419]}}, "run_times": ["HSE06 relaxation and search for lower states of the perfect supercell, in the DFT code (256 atoms): 84 s on one H200.", "HSE06 relaxation and search for lower states, in the DFT code, 3 runs (256 atoms): 89 to 107 s each on one H100.", "HSE06 relaxations and searches for lower states under strain of the perfect supercell, in the DFT code, 4 runs (256 atoms): 146 to 266 s each on one H200.", "HSE06 relaxations and searches for lower states under strain, in the DFT code, 3 runs (256 atoms): 636 to 713 s each on one H100.", "r²SCAN relaxation and search for lower states of the perfect supercell, in the DFT code (256 atoms): 252 s on 32 vCPUs (AMD EPYC).", "r²SCAN relaxation, in the DFT code, 2 runs (256 atoms): 259 to 518 s each on 32 vCPUs (AMD EPYC).", "DD-r²SCAN relaxation and search for lower states of the perfect supercell, in the DFT code (256 atoms): 108 s on one H200.", "DD-r²SCAN relaxation and search for lower states, in the DFT code, 3 runs (256 atoms): 106 to 120 s each on one H100.", "r²SCAN relaxation and search for lower states, in the DFT code, 3 runs (256 atoms): 340 to 527 s each on 32 vCPUs (AMD EPYC, Intel Xeon)."]}